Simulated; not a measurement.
{"formula": "GaAlP2", "space_group": "R3m", "property": "Bader charges", "method": {"name": "r²SCAN, with Bader's analysis of the density", "program": "our DFT code", "known_error": "In our tests on over 100 crystals, our DFT code's and VASP's mean charges of an element differed by 0.01 e in the median, and by about 0.3 e at most, in perchlorates, where our DFT code's match a calculation with all the electrons."}, "notes": ["Sites are numbered by element in the order of the structure's list, and are given only where an element's atoms differ by 0.05 e or more.", "A Bader charge is not an oxidation state: in a salt it's usually smaller, and in an alloy it also counts how the atoms share the space.", "Our own script averages the atoms' charges, and gives any maximum of the density on a bond between two like atoms of a non-metal or metalloid to those atoms.", "The remaining notes are on the crystal's structure and ground state.", "The gap in r²SCAN is typically 20 to 30% too narrow, by our tests."], "values": {"mean_charges_e": {"Ga": 0.91, "Al": 2.19, "P": -1.55}, "charges_of_unlike_sites_e": {"P1": -1.87, "P2": -1.23}, "mean_basin_volumes_Å3": {"Ga": 14.8, "Al": 6.3, "P": 30.3}}, "structure": {"cell": {"a": 3.866, "c": 18.936}, "sites": [["Ga", "3a", 0, 0, 0], ["Al", "3a", 0, 0, 0.4997], ["P", "3a", 0, 0, 0.125], ["P", "3a", 0, 0, 0.6249]], "relaxed_in": "r²SCAN", "starting_structure": "a guess, made by putting other elements into another crystal's structure, and relaxing or resizing it with learned potentials"}, "ground_state": {"method": "r²SCAN", "program": "our DFT code", "energy_above_hull_meV_per_atom": 3, "magnetic_order": "none"}, "run_times": {"this_property": ["Our DFT code, r²SCAN single point with Bader charges (4 atoms, 500 k-points): 10 s on 4 vCPUs (Intel Xeon)."]}}